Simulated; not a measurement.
{"material": "P2₁/c NdS₂(100) on Fm-3m KH(100)", "family": "junctions of semiconductors and insulators", "design": {"substrate": "KH", "film": "NdS2", "fit": 1}, "method": "One abrupt interface between two stoichiometric slabs in vacuum, at 0 K, with the film strained to the substrate. Indices are on the axes of each space group's standard setting. Each crystal was relaxed beforehand in r²SCAN+rVV10 in VASP. The learned potential PET-MAD ranked its faces and endings, and with D3 chose the arrangement, and but for magnetic metals and some other magnets set the film's thinning and inner displacements and each slab's far face, which DFT holds as they are. r²SCAN+rVV10 in our DFT code (PAW, 480 eV, dipole correction) relaxed up to 6 Å on each side of the interface, and the same atoms of each slab alone, for up to three pairs of endings. The values are those of the pair with the highest work of separation less the cost of its two cuts, which is the potential's less what the bare slabs gain in DFT. Band edges are those of the unstrained bulk crystals in HSE06, plus any spin–orbit shift from r²SCAN in VASP, lined up by the atoms' potentials in each slab's middle, and followed to the interface along any field there.", "check_against_measurements": {"summary": "The valence offsets were compared with published measurements on 103 pairs, whatever face was measured, and the conduction offsets on 40, many of them derived from measured gaps. They were 0.91 and 0.93 eV off (root mean square). Half of the valence offsets were within 0.38 eV, but 19 missed by over 1 eV, and the worst by 3.9 eV. Sorted afterwards, those with a face that is said to be made neutral by a partly filled plane, or with a warning of a field, did no better than predicting no change, and those with a gap of over 6 eV were about 1.2 eV off. The work and the dipole are unchecked. About a fifth of the library was added after this comparison: most of its magnets, ordered alloys and semimetals, every crystal of over 24 atoms, and those with Pr, Nd or a noble gas.", "properties": {"valence offset": {"bar": "missed, with a mean error in a change of 0.92 eV, against a bar of 0.35 and 1.76 for predicting no change", "least_change_taken_as_resolved": "0.95 eV"}, "conduction offset": {"bar": "missed, with a mean error in a change of 0.70 eV, against a bar of 0.35 and 1.42 for predicting no change", "least_change_taken_as_resolved": "0.95 eV"}}}, "known_limit": "Our DFT code often warns that a k-mesh, which is shifted off Γ, lacks the crystal's symmetry. For 107 bulk crystals with that warning, the HSE06 gaps were within 0.1 eV of VASP's. Its effect on the slabs is untested.", "warnings": ["The 4f electrons of Nd are held in the core, as for a trivalent atom, by pslibrary's PAW files with an added f projector that was set by agreement with VASP.", "In real NdS₂, 4f levels can lie inside this gap, which may then be narrower, and neither code has them.", "Nothing tests how far the two crystals would react in time, or whether this interface could be grown. Other faces, endings or oxygen contents can give very different values."], "substrate": {"formula": "KH", "space_group": "Fm-3m", "lattice_lengths_A": [5.623, 5.623, 5.623], "face": "(100)", "cells_in_the_ending": 1, "outer_planes_before_relaxing": "KH, KH at 2.8 Å", "on_the_relaxed_bare_face": "each element's outermost atom lies at a depth of 0.0 Å for K and 0.0 Å for H", "hse06_gap_eV": 4.51, "r2scan_rvv10_gap_without_spin_orbit_coupling_eV": 3.82, "spin_orbit_coupling_included": false, "bare_ionisation_energy_eV": 4.44, "bare_electron_affinity_eV": -0.07}, "film": {"formula": "NdS2", "space_group": "P2_1/c", "lattice_lengths_A": [8.099, 4.035, 8.038], "face": "(100)", "cells_in_the_ending": 1, "outer_planes_before_relaxing": "S₂, Nd₂ at 0.7 Å, S₄ at 3.0 Å", "on_the_relaxed_bare_face": "each element's outermost atom lies at a depth of 0.0 Å for S and 0.9 Å for Nd", "note": "The lattice lengths are the unstrained crystal's, and the bare levels the strained film's.", "hse06_gap_eV": 1.02, "r2scan_rvv10_gap_without_spin_orbit_coupling_eV": 0.57, "spin_orbit_coupling_included": true, "bare_ionisation_energy_eV": 5.98, "bare_electron_affinity_eV": 4.97}, "fit": "1 cell of NdS₂(100) on 2 of KH(100), with [010] along [011], in 31.6 Å² and 64 atoms; the film is strained by −1.1% and −1.5% in the plane and +1.0% along its normal", "values": {"valence_offset_eV": 0.61, "conduction_offset_eV": -2.88, "work_of_separation_J_per_m2": 0.46, "shortest_distance_across_A": 3.0, "interface_dipole_eV": 2.16, "alignment": "straddling (type I), with the lower conduction edge in NdS₂ and the higher valence edge in NdS₂"}, "standard_errors": {}, "definitions": {"valence_offset_eV": "The film's valence edge less the substrate's.", "conduction_offset_eV": "The film's conduction edge less the substrate's.", "work_of_separation_J_per_m2": "The energy to part the interface into two relaxed slabs, with the film still strained.", "shortest_distance_across_A": "The shortest distance between an atom of the substrate and one of the film.", "interface_dipole_eV": "How far joining raises the film's levels against the substrate's, from where a common vacuum level puts them."}, "search": ["the learned potential PET-MAD, with D3's dispersion, relaxed 32 placings, and has a work of separation of 0.54 J/m² for this one", "KH ends, before relaxing and in one cell of its face, in KH, KH at 2.8 Å", "NdS₂ ends, before relaxing and in one cell of its face, in S₂, Nd₂ at 0.7 Å, S₄ at 3.0 Å", "the potential has no spin, and was given La in place of Nd"], "other_endings": [], "bonding": "shortest distance across 3.00 Å (S–K, the film's atom first); contacts within 1.17 times their covalent radii and 0.7 Å of both atoms' shortest: S–K 6.3 per nm² at 3.00 Å", "structure": {"cell_A": [[3.976, 0.0, 0.0], [0.0, 7.953, 0.0], [0.0, 0.0, 56.0]], "symbols": "K H K H K H K H K H K H K H K H K H K H K H K H K H K H S S Nd Nd S S S S Nd Nd S S S S Nd Nd S S S S Nd Nd S S S S Nd Nd S S S S Nd Nd S S", "substrate_atoms": 28, "positions_from_the_learned_potential_A": [[3.98, 3.98, 6.68], [1.98, 1.99, 6.73], [2.0, 2.0, 9.5], [3.97, 3.98, 9.49], [0.0, 0.0, 12.3], [1.99, 1.99, 12.3], [1.99, 1.99, 15.12], [3.98, -0.0, 15.12], [0.0, 0.0, 17.93], [1.99, 1.99, 17.93], [2.0, 1.99, 20.78], [0.0, 7.95, 20.66], [0.01, 7.93, 23.53], [1.97, 1.98, 23.51], [3.98, 7.95, 6.68], [1.98, 5.96, 6.73], [2.0, 5.97, 9.5], [3.97, 0.0, 9.49], [-0.0, 3.98, 12.3], [1.99, 5.96, 12.3], [1.99, 5.96, 15.12], [3.98, 3.98, 15.12], [-0.0, 3.98, 17.93], [1.99, 5.96, 17.93], [1.99, 5.96, 20.78], [0.0, 3.98, 20.66], [3.96, 3.96, 23.54], [1.99, 5.96, 23.51], [2.0, 6.04, 49.31], [1.89, 2.06, 49.32], [0.1, 4.09, 48.46], [3.78, 0.11, 48.46], [2.32, 3.91, 46.19], [1.57, 7.88, 46.19], [3.56, 2.2, 46.16], [0.33, 6.17, 46.17], [1.8, 2.03, 43.88], [2.08, 6.0, 43.88], [3.9, 0.07, 43.12], [3.96, 4.04, 43.11], [1.98, 6.06, 40.96], [1.91, 2.08, 40.96], [0.09, 4.1, 40.19], [3.79, 0.12, 40.19], [2.31, 3.9, 37.96], [1.58, 7.88, 37.97], [3.57, 2.22, 37.93], [0.31, 6.19, 37.93], [1.8, 2.02, 35.7], [2.08, 6.0, 35.7], [3.9, 0.07, 34.94], [3.96, 4.04, 34.94], [1.98, 6.05, 32.78], [1.91, 2.08, 32.78], [0.09, 4.1, 32.02], [3.79, 0.12, 32.02], [2.31, 3.91, 29.72], [1.57, 7.89, 29.72], [3.56, 2.2, 29.69], [0.32, 6.18, 29.69], [1.81, 2.01, 27.46], [2.07, 5.99, 27.45], [3.88, 0.06, 26.6], [0.0, 4.04, 26.61]], "relaxed_positions_A": [[3.98, 3.98, 6.68], [1.98, 1.99, 6.73], [2.0, 2.0, 9.5], [3.97, 3.98, 9.49], [0.0, 0.0, 12.3], [1.99, 1.99, 12.3], [1.99, 1.99, 15.12], [3.98, 0.0, 15.12], [0.0, 0.0, 17.93], [1.99, 1.99, 17.93], [1.98, 1.99, 20.77], [-0.01, 7.95, 20.74], [-0.01, 7.96, 23.56], [1.96, 2.0, 23.75], [3.98, 7.95, 6.68], [1.98, 5.96, 6.73], [2.0, 5.97, 9.5], [3.97, 0.0, 9.49], [0.0, 3.98, 12.3], [1.99, 5.96, 12.3], [1.99, 5.96, 15.12], [3.98, 3.98, 15.12], [0.0, 3.98, 17.93], [1.99, 5.96, 17.93], [1.98, 5.97, 20.77], [-0.01, 3.98, 20.74], [3.96, 3.98, 23.56], [1.98, 5.98, 23.79], [2.01, 6.02, 49.09], [1.9, 2.04, 49.09], [0.12, 4.07, 48.23], [3.8, 0.09, 48.23], [2.33, 3.89, 45.97], [1.58, 7.86, 45.97], [3.58, 2.18, 45.93], [0.34, 6.15, 45.94], [1.81, 2.0, 43.65], [2.1, 5.98, 43.65], [3.91, 0.05, 42.89], [3.98, 4.02, 42.88], [1.99, 6.03, 40.73], [1.92, 2.06, 40.73], [0.11, 4.08, 39.96], [3.8, 0.1, 39.97], [2.32, 3.88, 37.73], [1.6, 7.85, 37.74], [3.59, 2.2, 37.7], [0.33, 6.17, 37.7], [1.81, 2.0, 35.48], [2.1, 5.98, 35.47], [3.91, 0.04, 34.71], [3.98, 4.02, 34.71], [1.99, 6.03, 32.55], [1.92, 2.05, 32.56], [0.11, 4.07, 31.79], [3.8, 0.1, 31.79], [2.31, 3.91, 29.57], [1.6, 7.88, 29.56], [3.57, 2.17, 29.53], [0.34, 6.15, 29.53], [1.83, 1.99, 27.31], [2.09, 5.97, 27.3], [3.9, 0.05, 26.55], [0.01, 4.02, 26.55]], "largest_force_eV_per_A": 0.022}, "run_times": ["structure search with the learned potential PET-MAD and D3 (64 atoms): 96 s on 16 vCPUs (AMD EPYC).", "r²SCAN+rVV10 potentials and edges of a bulk crystal in our DFT code, 2 runs (2 to 12 atoms): 6 to 9 s each on 16 vCPUs (AMD EPYC, Intel Xeon).", "HSE06 band edges of a bulk crystal in our DFT code (2 atoms): 4 s on 16 vCPUs (AMD EPYC).", "HSE06 band edges of a bulk crystal in our DFT code (12 atoms): 29 s on 16 vCPUs (AMD EPYC).", "r²SCAN+rVV10 relaxation of a slab in our DFT code, 3 runs (28 to 64 atoms): 19 to 244 s each on 16 vCPUs (Intel Xeon).", "r²SCAN+rVV10 single point of a slab in our DFT code, 3 runs (28 to 64 atoms): 19 to 109 s each on 16 vCPUs (Intel Xeon)."]}